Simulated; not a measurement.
{"series": "Core-level shifts of the host's atoms around an interstitial guest next to an interstitial O in α-Al₂O₃", "what_changes": "the guest and the charge, and with them at times the shape or the kind of site", "about": "These values are gathered from the members' own records, and the series may have further members that aren't given here. A pair of members is compared in the methods that have both. The methods disagree on it if two put it in opposite orders, each by more than any stated margin, and it's otherwise too close to tell if one is within that margin. Signs are counted likewise. A percentage is null where the mean size is within the margin. Agreement between methods doesn't show that they're right.", "quantities": [{"quantity": "the O 1s shift of any O that is bonded to H, or else of the defect's own O, or else of the one whose bonds it changes most, or if our count of bonds finds none, of the one within 5.5 Å that has the largest initial-state shift, against its own site in the perfect crystal (or, if it's on none, the mean of the sites), in eV", "methods_and_checks": ["Each is a ΔSCF shift in VASP, with a whole core hole, on r²SCAN's structure in a cell of 190 sites, and is positive for a higher binding energy. A small v is a vacancy. This method missed its lab check: r²SCAN's shifts of hosts' atoms were a mean 56% off those measured for the same bonds at surfaces, at interfaces and in films, mostly too large at charged defects and too small at neutral ones, and its shifts of guests were 89% off. That of Si–H in silicon had the wrong sign, and no metal's line was checked."], "members": [{"member": "H_i–O_i(+1)", "note": "The O is on or near a site of its own, 1.1 Å from the nearest part of the defect, and has 1 H at 1.05 Å, 4 Al at 1.91 to 2.29 Å and 1 O at 2.39 Å.", "r²SCAN": 1.91, "HSE06": 1.91, "PBEsol": 1.78}, {"member": "H_i–O_i(-1)", "note": "The O is on or near a site of its own, 1.0 Å from the nearest part of the defect, and has 1 H at 0.99 Å, 3 Al at 1.88 to 1.92 Å and 3 O at 2.08 to 2.32 Å.", "r²SCAN": -0.12, "HSE06": -0.11, "PBEsol": -0.15}], "agreement": {"margin": 0.1, "all methods": {"on_each_member's_sign": {"agree": 2, "disagree": 0}, "on_each_pair's_order": {"agree": 1, "disagree": 0}}, "HSE06 against r²SCAN": {"on_each_member's_sign": {"agree": 2, "disagree": 0}, "on_each_pair's_order": {"agree": 1, "disagree": 0}, "mean_difference": 0.005, "mean_absolute_difference_as_percent_of_the_mean_size": 0.5, "mean_absolute_difference_in_changes_between_members_as_percent_of_their_mean_size": 0.5}, "PBEsol against r²SCAN": {"on_each_member's_sign": {"agree": 2, "disagree": 0}, "on_each_pair's_order": {"agree": 1, "disagree": 0}, "mean_difference": -0.08, "mean_absolute_difference_as_percent_of_the_mean_size": 7.9, "mean_absolute_difference_in_changes_between_members_as_percent_of_their_mean_size": 4.9}}}, {"quantity": "the Al 2p shift of the defect's own Al, or else of the one whose bonds it changes most, or if our count of bonds finds none, of the one within 5.5 Å that has the largest initial-state shift, against its own site in the perfect crystal (or, if it's on none, the mean of the sites), in eV", "methods_and_checks": ["Each is a ΔSCF shift in VASP, with a whole core hole, on r²SCAN's structure in a cell of 190 sites, and is positive for a higher binding energy. A small v is a vacancy. This method missed its lab check: r²SCAN's shifts of hosts' atoms were a mean 56% off those measured for the same bonds at surfaces, at interfaces and in films, mostly too large at charged defects and too small at neutral ones, and its shifts of guests were 89% off. That of Si–H in silicon had the wrong sign, and no metal's line was checked. In our tests on a few gas molecules, the frozen core of this PAW file for Al put two Al 2p shifts a mean 0.15 eV (12%) off all-electron ΔSCF's in PySCF."], "members": [{"member": "H_i–O_i(+1)", "note": "The Al is on or near a site of its own, 2.1 Å from the nearest part of the defect, and has 6 O at 1.76 to 2.29 Å.", "r²SCAN": 0.71, "HSE06": 0.73, "PBEsol": 0.67}, {"member": "H_i–O_i(-1)", "note": "The Al is on or near a site of its own, 1.9 Å from the nearest part of the defect, and has 7 O at 1.87 to 2.26 Å.", "r²SCAN": -0.32, "HSE06": -0.28, "PBEsol": -0.34}], "agreement": {"margin": 0.1, "all methods": {"on_each_member's_sign": {"agree": 2, "disagree": 0}, "on_each_pair's_order": {"agree": 1, "disagree": 0}}, "HSE06 against r²SCAN": {"on_each_member's_sign": {"agree": 2, "disagree": 0}, "on_each_pair's_order": {"agree": 1, "disagree": 0}, "mean_difference": 0.03, "mean_absolute_difference_as_percent_of_the_mean_size": 5.8, "mean_absolute_difference_in_changes_between_members_as_percent_of_their_mean_size": 1.9}, "PBEsol against r²SCAN": {"on_each_member's_sign": {"agree": 2, "disagree": 0}, "on_each_pair's_order": {"agree": 1, "disagree": 0}, "mean_difference": -0.03, "mean_absolute_difference_as_percent_of_the_mean_size": 5.8, "mean_absolute_difference_in_changes_between_members_as_percent_of_their_mean_size": 1.9}}}]}